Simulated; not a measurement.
{"formula": "SrLa2PtO6", "space_group": "P2_1/c", "property": "elastic stiffness", "method": {"name": "r²SCAN, from the stresses under strains of about 1% with the atoms relaxed, at 0 K", "program": "dft", "known_error": "In our tests of r²SCAN on semiconductors and insulators without moments, the bulk modulus was typically 6% from the measured one (167 crystals), and the shear modulus 4%, mostly too high (57)."}, "notes": ["The constants are the independent ones, in Voigt's notation, with x along a and y in the plane of a and b.", "The first three moduli are a polycrystal's, as Hill's means of Reuss's and Voigt's bounds, and they give the sound speeds and the Debye temperature. The hydrostatic bulk modulus is a single crystal's, in the limit of zero pressure. The minimum conductivity is Cahill's estimate of what vibrations alone would carry in the same solid fully disordered, at high temperature, and isn't the crystal's.", "An elastically stable crystal can still have unstable vibrations.", "The values leave out spin–orbit coupling.", "The remaining notes are on the crystal's structure and ground state.", "In our tests on compounds of Rh, Ir, Pd, Pt or Au with oxygen or a halogen, the gap in r²SCAN was typically 30 to 50% narrower than HSE06's, which may itself be too wide.", "With spin–orbit coupling a gap in r²SCAN is usually too narrow, so it needn't be nearer the real one than the gap without."], "structure": {"cell": {"a": 5.748, "b": 6.116, "c": 10.08, "beta": 124.3}, "sites": [["Sr", "2a", 0, 0, 0], ["La", "4e", 0.2651, 0.0581, 0.745], ["Pt", "2d", 0.5, 0, 0.5], ["O", "4e", 0.1504, 0.0633, 0.2769], ["O", "4e", 0.2634, 0.6744, 0.0533], ["O", "4e", 0.411, 0.2219, 0.0761]], "relaxed_in": "r²SCAN", "starting_structure": "a guess, made by putting other elements into a known structure and scaling its cell"}, "values": {"bulk_modulus_GPa": 139, "shear_modulus_GPa": 44.6, "young_modulus_GPa": 121, "poisson_ratio": 0.36, "elastically_stable": true, "elastic_constants_GPa": {"C11": 201, "C12": 144, "C13": 93.7, "C22": 212, "C23": 91.3, "C33": 192, "C44": 45.8, "C55": 32.5, "C66": 75.2, "C15": -1.4, "C25": 19.2, "C35": -7.4, "C46": 7.1}, "density_g_per_cm3": 7.45, "hydrostatic_bulk_modulus_GPa": 138, "bulk_modulus_bounds_GPa": [138, 140], "shear_modulus_bounds_GPa": [40.0, 49.1], "universal_anisotropy_index": 1.1, "bulk_over_shear_modulus": 3.12, "young_moduli_along_x_y_z_GPa": [92.2, 90.6, 139], "linear_compressibilities_along_x_y_z_per_TPa": [2.06, 1.94, 3.26], "longitudinal_sound_speed_km_per_s": 5.16, "transverse_sound_speed_km_per_s": 2.45, "mean_sound_speed_km_per_s": 2.75, "debye_temperature_K": 335, "minimum_lattice_thermal_conductivity_W_per_m_K": 0.93}, "ground_state": {"method": "r²SCAN", "program": "dft", "energy_above_hull_meV_per_atom": 38, "magnetic_order": "none"}, "run_times": {"this_property": ["r²SCAN relaxation in a fixed cell for the elastic constants, 9 runs (20 atoms, 72 k-points): from 9 s (1 step) to 34 s (6 steps) on 16 vCPUs (AMD EPYC), summing to 3.1 min."]}}